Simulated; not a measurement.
{"series": "Adsorption of the methylaluminium chlorides on hydroxylated monoclinic ZrO₂(-111), with 4.5 bridging OH per nm², beyond DFT", "what_changes": "the number of Cl", "about": "These values are gathered from the members' own records, and the series may have further members that aren't given here. A pair of members is compared in the methods that have both. The methods disagree on it if two put it in opposite orders, each by more than any stated margin, and it's otherwise too close to tell if one is within that margin. Signs are counted likewise. A percentage is null where the mean size is within the margin. Agreement between methods doesn't show that they're right.", "quantities": [{"quantity": "adsorption energy, in eV", "methods_and_checks": ["Plane-wave PAW DFT, with one adsorbate in a periodic slab's cell. A learned potential proposed the poses, r²SCAN+rVV10 relaxed the best, and the other functionals took its lowest structure, which they relaxed again on metals and left as it was elsewhere, so another form may be lower in them. Each value is for the lowest structure found in which the adsorbate stays whole, counted from the clean slab and the free adsorbate, and is negative for binding. A member that reacted in every start, or in effect in its lowest structure, is missing. Reactions weren't searched for and no barrier was calculated, so a member with no remark on a lower product may be only metastable too. Members can also differ in their cell, as each one's coverage shows, and unlike surfaces in their slab's thickness and in how fully they're ended. The methods beyond DFT are single points on r²SCAN+rVV10's structures. The RPA takes the whole slab and PBEsol's orbitals, and rSE adds renormalised single excitations. A CCSD(T)-corrected value is RPA+rSE's on the slab, or failing that r²SCAN+rVV10's, plus CCSD(T)'s difference from it on a capped cluster."], "members": [{"member": "AlMe2Cl", "note": "0.8 per nm²; Cl bonded to the surface's Zr at 2.74 Å, hydrogen-bonded, with 1 Al–Cl bond much stretched, with 1 Zr–O bond of the slab opened; counted from the monomer, though its vapour can be largely dimers; in r²SCAN+rVV10 its class is unchecked against measurements; its own record has a doubt; in RPA+rSE its class is unchecked against measurements", "RPA+rSE": -2.63, "RPA": -2.5, "r²SCAN+rVV10": -2.84, "rev-vdW-DF2": -2.41, "RPBE-D3": -2.27, "HSE06-D3": -3.07, "ωB97M-V": -2.93}, {"member": "AlCl3", "note": "0.8 per nm²; Cl bonded to the surface's Zr at 2.70 Å, hydrogen-bonded, with 1 Zr–O bond of the slab opened; counted from the monomer, though its vapour can be largely dimers; in r²SCAN+rVV10 its class is unchecked against measurements; in RPA+rSE its class is unchecked against measurements", "RPA+rSE": -3.42, "RPA": -3.46, "r²SCAN+rVV10": -3.71, "rev-vdW-DF2": -3.27, "RPBE-D3": -3.01, "HSE06-D3": -4.07, "ωB97M-V": -3.81}], "agreement": {"margin": 0.05, "all methods": {"on_each_member's_sign": {"agree": 2, "disagree": 0}, "on_each_pair's_order": {"agree": 1, "disagree": 0}}, "RPA against RPA+rSE": {"on_each_member's_sign": {"agree": 2, "disagree": 0}, "on_each_pair's_order": {"agree": 1, "disagree": 0}, "mean_difference": 0.045, "mean_absolute_difference_as_percent_of_the_mean_size": 2.8, "mean_absolute_difference_in_changes_between_members_as_percent_of_their_mean_size": 21.5}, "r²SCAN+rVV10 against RPA+rSE": {"on_each_member's_sign": {"agree": 2, "disagree": 0}, "on_each_pair's_order": {"agree": 1, "disagree": 0}, "mean_difference": -0.25, "mean_absolute_difference_as_percent_of_the_mean_size": 8.3, "mean_absolute_difference_in_changes_between_members_as_percent_of_their_mean_size": 10.1}, "rev-vdW-DF2 against RPA+rSE": {"on_each_member's_sign": {"agree": 2, "disagree": 0}, "on_each_pair's_order": {"agree": 1, "disagree": 0}, "mean_difference": 0.185, "mean_absolute_difference_as_percent_of_the_mean_size": 6.1, "mean_absolute_difference_in_changes_between_members_as_percent_of_their_mean_size": 8.9}, "RPBE-D3 against RPA+rSE": {"on_each_member's_sign": {"agree": 2, "disagree": 0}, "on_each_pair's_order": {"agree": 1, "disagree": 0}, "mean_difference": 0.385, "mean_absolute_difference_as_percent_of_the_mean_size": 12.7, "mean_absolute_difference_in_changes_between_members_as_percent_of_their_mean_size": 6.3}, "HSE06-D3 against RPA+rSE": {"on_each_member's_sign": {"agree": 2, "disagree": 0}, "on_each_pair's_order": {"agree": 1, "disagree": 0}, "mean_difference": -0.545, "mean_absolute_difference_as_percent_of_the_mean_size": 18.0, "mean_absolute_difference_in_changes_between_members_as_percent_of_their_mean_size": 26.6}, "ωB97M-V against RPA+rSE": {"on_each_member's_sign": {"agree": 2, "disagree": 0}, "on_each_pair's_order": {"agree": 1, "disagree": 0}, "mean_difference": -0.345, "mean_absolute_difference_as_percent_of_the_mean_size": 11.4, "mean_absolute_difference_in_changes_between_members_as_percent_of_their_mean_size": 11.4}}}]}